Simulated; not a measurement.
{"title": "Diffusion of Ta through NbC, as an interstitial", "series": ["Guests in NbC, between the sites", "Ta in conducting carbides, between the sites"], "method": "Plane-wave PAW DFT in our DFT code, in a neutral periodic cell of the ideal crystal, of fixed size, at 0 K, with no zero-point energy or spin–orbit coupling. The learned potential PET-OMat-S 1.0 proposed starting structures, and gives none of the values. r²SCAN relaxed them with quicker settings: a 2×2×2 k-mesh, a smearing of 0.2 eV, coarser grids, larger cores for a host's late metals, and plane waves that fade out around 390 eV. r²SCAN's energies are single points at those structures, on a 5×5×5 mesh (interpolated from a coarser one) with that cutoff at 390 eV and a search for lower electronic and magnetic states, and are extrapolated from a smearing of 0.1 eV to none. PBEsol, RPBE and optB86b-vdW gave single points on the coarse mesh, with spin only where r²SCAN has moments and with those structures stretched to each one's own lattice, and take r²SCAN's correction for the mesh. Tantalum has 13 valence electrons.", "search": "Since a low form had been set aside, a wider search let a displaced atom go about 6.2 Å from the guest, in place of 4.7. That one isn't kept. In the one that is, the potential found 18 forms and tried 68 paths between them. Over all the searches, r²SCAN made 67 relaxations, screened the saddles that could matter by single points, and made 57 climbing-image elastic bands, from bent starts. No saddle's vibrations were calculated. The search lets the guest push out a host atom that stays near, but adds no other defect to the ideal crystal. This is diffusion through the perfect lattice, while in a real film grain boundaries are often much faster.", "definitions": "The migration barrier is the highest saddle of the lowest path found on which the guest can travel without end, over the defect's lowest form. The highest saddle over the guest's own element is the solution energy plus the barrier. The guest comes from body-centred cubic Ta. The host's formation energy takes its carbon from diamond. A relaxation volume is by how much the defect would swell a free crystal, and directions are on the conventional cell's three axes.", "known_errors": "Interstitials' barriers in compounds haven't been checked against measurements. In tests, a final mesh 1.6 times as dense moved 9 barriers by 0.01 eV on average (0.4% of their size, and 0.03 eV at most), and 21 vacancies' formation energies by 0.03 eV on average (1.4% of their size, and 0.13 eV at most). Cells of twice the size moved 14 barriers by 0.09 eV on average (3.0% of their size, and 0.39 eV at most), and 12 vacancies' formation energies by 0.07 eV on average (2.3% of their size, and 0.29 eV at most). VASP in our DFT code's place moved 7 barriers by 0.01 eV on average (0.3% of their size, and 0.02 eV at most), and 4 vacancies' formation energies by 0.01 eV on average (0.3% of their size, and 0.02 eV at most). The search can miss a lower path or form. Of 53 routes that a test searched again, twice as hard and with other potentials, 4 ended with a saddle or a resting form over 0.1 eV lower, and 2 with one that much higher, by up to 23% of the barrier. ", "host": {"name": "NbC", "structure": "rock salt", "space_group": "Fm-3m (225)", "r²SCAN lattice constants, Å": [4.482, 4.482, 4.482], "r²SCAN bulk modulus, GPa": 311, "supercell": "128 sites, at least 12.68 Å from their images", "formation energy, eV per atom": {"r²SCAN": -0.69, "PBEsol": -0.63, "RPBE": -0.61, "optB86b-vdW": -0.65}, "r²SCAN mean Bader charges, e": {"Nb": 1.85, "C": -1.85}, "r²SCAN chemical potentials, in eV from the pure elements'": {"Nb-rich (where C vacancies cost nothing)": {"Nb": -1.32, "C": -0.06}, "C-rich": {"Nb": -1.38, "C": 0.0}}}, "values": {"migration barrier, eV": {"r²SCAN": 0.59, "PBEsol": 0.71, "RPBE": 0.64, "optB86b-vdW": 0.64}, "solution energy, eV": {"r²SCAN": 10.03, "PBEsol": 10.23, "RPBE": 9.79, "optB86b-vdW": 10.06}, "highest saddle over the guest's own element, eV": {"r²SCAN": 10.61, "PBEsol": 10.94, "RPBE": 10.43, "optB86b-vdW": 10.7}, "directions": "That barrier is for travel in all three dimensions.", "with the guest never resting on a host atom's site": {"lowest such form over the lowest of all, eV": {"r²SCAN": 0.27, "PBEsol": 0.5, "RPBE": 0.41, "optB86b-vdW": 0.41}, "migration barrier from that form, eV": {"r²SCAN": 0.38, "PBEsol": 0.21, "RPBE": 0.31, "optB86b-vdW": 0.26}}, "agreement": "r²SCAN, PBEsol, RPBE and optB86b-vdW put the migration barrier from 0.59 to 0.71 eV, a spread of 20% of r²SCAN's value."}, "rates": {"about": "Each is log₁₀ of a rate in s⁻¹, as ν exp(−E/kT) with that functional's energy. ν is 1.6 THz, the frequency in a sine-shaped well of the limiting hop's r²SCAN height, length and mass. That leaves out the entropy and the number of equivalent hops, which can add two or more decades, and an error of 0.1 eV is 0.75 decades at 400 °C.", "one interstitial's passages over the highest saddle": {"100 °C": {"r²SCAN": 4.3, "PBEsol": 2.7, "RPBE": 3.5, "optB86b-vdW": 3.6}, "400 °C": {"r²SCAN": 7.8, "PBEsol": 6.9, "RPBE": 7.4, "optB86b-vdW": 7.4}, "800 °C": {"r²SCAN": 9.5, "PBEsol": 8.9, "RPBE": 9.2, "optB86b-vdW": 9.2}}}, "the lowest form, in r²SCAN": {"form": "The guest is on a site of Nb, 0.11 Å from its centre. Empty or shared site: Nb (3.3 Å from the guest). An atom of Nb (2.9 Å from the guest) lies off the sites, 1.98 Å from an atom of C. An atom of Nb (3.9 Å from the guest) lies off the sites, 1.98 Å from an atom of C.", "guest's nearest atoms' distances, Å": {"C": [2.17, 2.18, 2.2, 2.28, 2.29, 2.33]}, "guest's Bader charge, e": 1.97, "guest's Bader volume, Å³": 10.9, "guest's moment, μB": 0.0, "relaxation volume, Å³": 26.5, "atoms around the guest (x y z from it, Å)": "C 0.10 -0.04 2.17; C -2.18 -0.03 -0.03; C 0.08 2.20 -0.04; C -0.22 0.02 -2.27; C 0.08 -2.29 -0.06; C 2.32 -0.04 -0.27; Nb 1.57 -0.82 -2.27; Nb -2.15 -0.04 2.21; Nb -2.16 2.21 -0.04; Nb 0.11 2.19 2.19; Nb 0.12 -2.27 2.16; Nb -2.17 -2.28 -0.04; Nb 2.34 -0.04 2.16; Nb 0.06 2.24 -2.28; Nb -2.25 0.01 -2.28; Nb 2.30 2.30 0.00; Nb 2.39 -2.38 0.00; Nb -0.19 -2.57 -2.27"}, "the highest saddle, in r²SCAN": {"on a hop in which": "an atom of Nb moves 1.79 Å and the guest moves 1.61 Å", "guest's nearest atoms' distances, Å": {"C": [2.02, 2.02, 2.04], "Nb": [2.34]}, "guest's Bader charge, e": 1.32, "guest's Bader volume, Å³": 11.9, "guest's moment, μB": 0.0, "relaxation volume, Å³": 28.3, "atoms around the guest (x y z from it, Å)": "C -0.47 1.92 0.41; C 1.92 -0.47 0.41; C -0.45 -0.45 -1.94; Nb -1.39 -1.39 1.27; Nb 1.89 1.89 0.44; Nb -0.51 1.88 -1.93; Nb 1.88 -0.51 -1.93; C -0.45 -0.45 2.81; C -2.94 -0.44 0.41; C -0.44 -2.94 0.41; C 1.80 1.80 -1.85; Nb -0.48 1.78 2.69; Nb 1.78 -0.48 2.70; Nb -2.74 1.78 0.44; Nb 1.78 -2.74 0.44; Nb -2.73 -0.48 -1.81; Nb -0.48 -2.73 -1.81"}, "path": {"about": "Energies here are r²SCAN's with the quicker settings, over form A, which is the lowest with the final ones. These hops can be repeated without end, and each round advances the guest by 1.58 Å along [1 1 0] on average.", "forms": {"A": {"energy, eV": 0.0, "form": "The guest is on a site of Nb, 0.11 Å from its centre. Empty or shared site: Nb (3.3 Å from the guest). An atom of Nb (2.9 Å from the guest) lies off the sites, 1.98 Å from an atom of C. An atom of Nb (3.9 Å from the guest) lies off the sites, 1.98 Å from an atom of C."}, "B": {"energy, eV": 0.16, "form": "The guest is on a site of Nb, 0.2 Å from its centre. Empty or shared site: Nb (3.4 Å from the guest). An atom of Nb (2.7 Å from the guest) lies off the sites, 2.02 Å from an atom of C. An atom of Nb (4.5 Å from the guest) lies off the sites, 2.02 Å from an atom of C."}, "C": {"energy, eV": 0.37, "form": "The guest lies off the sites, 1.88 Å from the nearest."}, "D": {"energy, eV": 0.11, "form": "The guest is on a site of Nb, 0.01 Å from its centre. Empty or shared site: Nb (3.2 Å from the guest). An atom of Nb (3.3 Å from the guest) lies off the sites, 2.03 Å from an atom of C. An atom of Nb (3.4 Å from the guest) lies off the sites, 2.02 Å from an atom of C."}}, "hops": [{"from": "A", "to": "B", "in which": "an atom of Nb moves 0.76 Å and an atom of Nb moves 0.61 Å", "top, eV": 0.22}, {"from": "B", "to": "C", "in which": "an atom of Nb moves 1.79 Å and the guest moves 1.61 Å", "top, eV": 0.6}, {"from": "C", "to": "B", "in which": "an atom of Nb moves 1.79 Å and the guest moves 1.61 Å", "top, eV": 0.6}, {"from": "B", "to": "A", "in which": "an atom of Nb moves 0.76 Å and an atom of Nb moves 0.61 Å", "top, eV": 0.22}, {"from": "A", "to": "D", "in which": "an atom of Nb moves 0.75 Å and an atom of Nb moves 0.64 Å", "top, eV": 0.18}, {"from": "D", "to": "A", "in which": "an atom of Nb moves 0.77 Å and an atom of Nb moves 0.64 Å", "top, eV": 0.18}]}, "notes_on_the_results": {"doubts": ["In PBEsol and RPBE, unlike r²SCAN, this ideal crystal would gain by forming vacancies or its elements at any chemical potentials, so they have no values at the limits. In PBEsol that may come only from a slight distortion of the perfect supercell."]}, "run_times": ["r²SCAN relaxation of the perfect supercell, in our DFT code (128 atoms): 99 s on 16 vCPUs (AMD EPYC).", "r²SCAN single points at the full cutoff, on the fine mesh with a search for lower electronic states, and on the coarse mesh, in our DFT code (128 atoms): 658 s on 16 vCPUs (AMD EPYC).", "single points in PBEsol, RPBE, optB86b-vdW, in our DFT code (128 atoms): 96 s on 8 vCPUs (AMD EPYC).", "relaxations of a reference crystal or molecule in each functional, in our DFT code, 8 runs (1 to 8 atoms): 4 to 11 s each on 8 vCPUs (AMD EPYC).", "a search for forms and paths with the learned potential PET-OMat-S 1.0, which only proposes structures, 2 runs (129 atoms): 1,247 to 1,489 s each on 8 vCPUs (AMD EPYC, Intel Xeon).", "a stretch of the search for the lowest path, which is many r²SCAN relaxations and elastic bands, in our DFT code, 2 runs (129 atoms): 766 to 1,029 s each on one H100.", "r²SCAN single points at the full cutoff, on the fine mesh with a search for lower electronic states, and on the coarse mesh, in our DFT code, 4 runs (129 atoms): 28 to 42 s each on one H100.", "single points in PBEsol, RPBE, optB86b-vdW, in our DFT code (129 atoms): 28 s on one H100."]}